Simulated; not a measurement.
{"formula": "Nb12RhPt3", "space_group": "Pmmm", "property": "plasma frequency and Fermi velocity", "method": {"name": "r²SCAN", "program": "The DFT code and BoltzTraP2 26.3.1", "known_error": "In our tests on 28 metals, its plasma frequencies missed the measured ones by 13% in the median and were mostly too high, most of all in the magnets Fe and FeSn, at 1.7 and 2.6 times the measured."}, "notes": ["BoltzTraP2 interpolated the bands from 6318 irreducible k-points. The sums over the Fermi surface are at 300 K, without spin–orbit coupling. The plasma frequency is Drude's, unscreened. All electrons are taken to have one mean free path λ, which isn't calculated. Correlations that make electrons heavier are left out."], "structure": {"cell": {"a": 5.166, "b": 5.164, "c": 10.332}, "sites": [["Nb", "2m", 0, 0.2515, 0], ["Nb", "2n", 0, 0.2498, 0.5], ["Nb", "2s", 0.5, 0, 0.1242], ["Nb", "2s", 0.5, 0, 0.3748], ["Nb", "4x", 0.2508, 0.5, 0.2485], ["Rh", "1f", 0.5, 0.5, 0], ["Pt", "1h", 0.5, 0.5, 0.5], ["Pt", "2q", 0, 0, 0.2504]], "relaxed_in": "r²SCAN", "starting_structure": "a guess, made by putting other elements into another crystal's structure, and relaxing or resizing it with learned potentials"}, "values": {"plasma_frequency_eV": 2.32, "rms_fermi_velocity_1e5_m_per_s": 1.81, "resistivity_times_mean_free_path_1e-16_ohm_m2": 18.9, "lowest_plasma_frequency_eV": 2.2, "highest_plasma_frequency_eV": 2.39, "resistivity_times_mean_free_path_along_best_axis_1e-16_ohm_m2": 17.8, "resistivity_times_mean_free_path_along_worst_axis_1e-16_ohm_m2": 21.0}, "ground_state": {"method": "r²SCAN", "program": "dft", "energy_above_hull_meV_per_atom": 0, "magnetic_order": "none"}, "notes_on_the_results": {"notes": ["The plasma frequency is 2.39 eV along a, 2.38 along b and 2.20 along c, with a root mean square of 2.32. On their own k-mesh, these sums have 1.08 states per eV and atom at the Fermi level.", "The resistivity times λ is 17.8 × 10⁻¹⁶ Ω m² along a, 18.1 along b and 21.0 along c, with a harmonic mean of 18.9."]}, "run_times": {"this_property": ["r²SCAN single point with band energies, 21 runs (16 atoms, 180 k-points): from 12 s (bands at 64 k-points) to 60 s (bands at 790 k-points) on 16 vCPUs, summing to 15 min.", "BoltzTraP2, band interpolation and Boltzmann transport, 5 runs (16 atoms, 13 bands): from 5 s (150 irreducible k-points) to 42 s (2,347 irreducible k-points) on 4 vCPUs (AMD EPYC), summing to 69 s.", "BoltzTraP2, band interpolation and Boltzmann transport (16 atoms, 13 bands, 6,318 irreducible k-points): 3.1 min on 32 vCPUs (AMD EPYC).", "Together these used 5.7 vCPU-hours."]}}